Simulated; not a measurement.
{"formula": "AgPdO3", "space_group": "Cmmm", "property": "Bader charges", "method": {"name": "r²SCAN, with Bader's analysis of the density", "program": "our DFT code", "known_error": "In our tests on over 100 crystals, our DFT code's and VASP's mean charges of an element differed by 0.01 e in the median, and by about 0.3 e at most, in perchlorates, where our DFT code's match a calculation with all the electrons."}, "notes": ["Sites are numbered by element in the order of the structure's list, and are given only where an element's atoms differ by 0.05 e or more.", "A Bader charge is not an oxidation state: in a salt it's usually smaller, and in an alloy it also counts how the atoms share the space.", "Our own script averages the atoms' charges, and gives any maximum of the density on a bond between two like atoms of a non-metal or metalloid to those atoms.", "Electrons between the atoms, as in an electride, count as an atom's unless the density has a maximum there.", "The remaining notes are on the crystal's structure and ground state.", "Without a U, r²SCAN can turn an insulating oxide or halide with moments into a metal.", "r²SCAN can give a metal moments that are too large, or that the real one lacks, and can choose the wrong order."], "caution": "The crystal's structure or ground state is in some doubt; see the notes after the results.", "values": {"mean_charges_e": {"Ag": 1.01, "Pd": 1.49, "O": -0.83}, "charges_of_unlike_sites_e": {"Ag1": 0.96, "Ag2": 1.06}, "mean_basin_volumes_Å3": {"Ag": 15.2, "Pd": 11.4, "O": 10.7}}, "structure": {"cell": {"a": 7.269, "b": 10.447, "c": 3.099}, "sites": [["Ag", "2a", 0, 0, 0], ["Ag", "2b", 0.5, 0, 0], ["Pd", "4f", 0.25, 0.25, 0.5], ["O", "4j", 0, 0.165, 0.5], ["O", "8p", 0.2051, 0.3682, 0]], "relaxed_in": "r²SCAN", "starting_structure": "a guess, made by putting other elements into another crystal's structure, and relaxing or resizing it with learned potentials"}, "ground_state": {"method": "r²SCAN", "program": "our DFT code", "energy_above_hull_meV_per_atom": 12, "magnetic_order": "ferromagnetic", "kind_of_order_is_decided_in_this_method": false}, "notes_on_the_results": {"notes": ["The remaining notes are on the crystal's structure and ground state.", "The magnetic order is undecided, since the lowest states are too close to rank with confidence."]}, "run_times": {"this_property": ["Our DFT code, r²SCAN single point with Bader charges (10 atoms, 768 k-points, spin-polarised): 30 s on 16 vCPUs (AMD EPYC)."]}}